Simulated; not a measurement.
{"formula": "Y3Mg3CuGe2", "space_group": "P-62m", "property": "orbital make-up of the electronic states", "method": {"name": "r²SCAN, with Löwdin's projections of the states", "program": "our DFT code", "known_error": "In our tests on 61 crystals, our DFT code and VASP agreed within 0.05 eV on a centre and 1 point on a share nine times in ten, but another choice of orbitals often changes a share by 10 to 60% of itself, and typically moves a centre by 0.1 eV, or by 0.3 for an early metal's d and 0.7 for a metal's p."}, "notes": ["Our DFT code projects the states on free atoms' orbitals, made orthogonal by Löwdin's method, and our own script averages over energy, so counts and shares are approximate.", "A shell's centre is the mean energy of the middle 80% of its filled states, over all its element's atoms, and its marks are the means around their 10% and 90% points. Its count includes its share of the bonds, so a formally empty shell has one too.", "Energies are from the Fermi level, and states are counted down to −12 eV, or −17 for Y 4d, Ge 4s and Ge 4p. A shell may have gaps between its marks, so its centre is a mean and needn't be a level. Weight in a distant band can pull a mark far out, and the centre too.", "Densities of states are of both spins, and are converged to about 5%, except beside narrow peaks and in dips. Those at the Fermi level are averaged over about 0.1 eV, so beside a steep edge they take in its tail.", "The rest of the states lies in shells that aren't named, such as most elements' outer s, or in no orbital, as between the atoms. Most metals' empty p shells aren't projected on, so their neighbours' counts and shares take in part of that weight.", "The d shell of Y is wide enough to take in part of the neighbours' states, so its weight in the filled states and at the Fermi level can be too high."], "structure": {"cell": {"a": 7.219, "c": 4.284}, "sites": [["Y", "3f", 0.4137, 0, 0], ["Mg", "3g", 0.7594, 0, 0.5], ["Cu", "1a", 0, 0, 0], ["Ge", "2d", "1/3", "2/3", 0.5]], "relaxed_in": "r²SCAN", "starting_structure": "a guess, made by putting other elements into another crystal's structure, and relaxing or resizing it with learned potentials"}, "values": {"filled_shells": {"Y 4d": {"electrons_per_atom": 2.3, "centre_eV": -2.09, "lower_mark_eV": -5.9, "upper_mark_eV": -0.5}, "Cu 3d": {"electrons_per_atom": 9.8, "centre_eV": -3.33, "lower_mark_eV": -3.7, "upper_mark_eV": -3.0}, "Ge 4s": {"electrons_per_atom": 1.4, "centre_eV": -8.81, "lower_mark_eV": -9.4, "upper_mark_eV": -6.5}, "Ge 4p": {"electrons_per_atom": 3.6, "centre_eV": -2.5, "lower_mark_eV": -4.2, "upper_mark_eV": -1.2}}, "states_at_the_fermi_level_per_eV_per_atom": 0.2, "mean_states_per_eV_per_atom_in_ranges_from_the_fermi_level": {"−1.5 to 0 eV": 0.42, "−0.3 to 0 eV": 0.23, "0 to 0.3 eV": 0.34, "0 to 1.5 eV": 0.56}, "shares_at_the_fermi_level_percent": {"Y 4d": 66, "Ge 4p": 9, "Cu 3d": 1, "the rest": 23}, "states_at_the_fermi_level_per_eV_per_atom_of_its_element": {"Y 4d": 0.4, "Cu 3d": 0.018, "Ge 4s": 0.002, "Ge 4p": 0.087}}, "ground_state": {"method": "r²SCAN", "program": "our DFT code", "energy_above_hull_meV_per_atom": 0, "magnetic_order": "none"}, "notes_on_the_results": {"notes": ["Within 1.5 eV of the Fermi level the density of states, per eV and atom and averaged over about 0.1 eV, is highest (0.81) at −1.15 eV. It stays above half of that from −1.33 to −0.63 eV. Within 1.5 eV of the Fermi level it is lowest (0.19) at −0.05 eV."]}, "run_times": {"this_property": ["Our DFT code, r²SCAN single point with density of states (9 atoms, 288 k-points, 1,815-point k-mesh for the density of states): 23 s on 16 vCPUs (AMD EPYC)."]}}